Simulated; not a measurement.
{"series": "Ti at the Σ9 (221)[1-10] symmetric tilt boundary of bcc metals", "what_changes": "the host", "about": "These values are gathered from the members' own records, and the series may have further members that aren't given here. A pair of members is compared in the methods that have both. The methods disagree on it if two put it in opposite orders, each by more than any stated margin, and it's otherwise too close to tell if one is within that margin. Signs are counted likewise. A percentage is null where the mean size is within the margin. Agreement between methods doesn't show that they're right.", "quantities": [{"quantity": "segregation energy, in eV: the guest's lowest form at the boundary less its lowest in the bulk, so negative where it's bound", "methods_and_checks": ["r²SCAN relaxations, from a learned potential's search, with the other methods as single points on those structures, scaled to their own lattices. They're at 0 K, with one guest in a small periodic cell. In our tests on 14 cases in metals, twice the area moved the lowest segregation energy by 0.04 eV on average (6% of the mean size, and at most 0.20 eV), and the change in the work of separation by 0.05 eV on average (5% of the mean size, and at most 0.39 eV). Harder searches on other potentials found a form over 0.05 eV lower, in the bulk or at the boundary, in none of 40 random cases, and on the faces in 1 of 40. This sort missed its lab check, of segregation energies in metals. Differences between guests' enthalpies in one metal were off by 0.43 eV, or 139% of their measured size. The median of three of our higher-energy boundaries stood for a polycrystal. Ours is the lowest site's energy at 0 K, while a measurement is made hot, and averages over many sites."], "members": [{"member": "Mo", "r²SCAN": -0.29, "PBEsol": -0.21, "RPBE": -0.27}, {"member": "W", "r²SCAN": -0.17, "PBEsol": -0.09, "RPBE": -0.15}], "agreement": {"margin": 0.05, "all methods": {"on_each_member's_sign": {"agree": 2, "disagree": 0}, "on_each_pair's_order": {"agree": 1, "disagree": 0}}, "PBEsol against r²SCAN": {"on_each_member's_sign": {"agree": 2, "disagree": 0}, "on_each_pair's_order": {"agree": 1, "disagree": 0}, "mean_difference": 0.08, "mean_absolute_difference_as_percent_of_the_mean_size": 34.8, "mean_absolute_difference_in_changes_between_members_as_percent_of_their_mean_size": 0.0}, "RPBE against r²SCAN": {"on_each_member's_sign": {"agree": 2, "disagree": 0}, "on_each_pair's_order": {"agree": 1, "disagree": 0}, "mean_difference": 0.02, "mean_absolute_difference_as_percent_of_the_mean_size": 8.7, "mean_absolute_difference_in_changes_between_members_as_percent_of_their_mean_size": 0.0}}}, {"quantity": "change in the ideal work of separation, in eV for each guest, when the boundary is parted into two free faces, with the guest in its lowest form on or just under either face", "methods_and_checks": ["r²SCAN relaxations, from a learned potential's search, with the other methods as single points on those structures, scaled to their own lattices. They're at 0 K, with one guest in a small periodic cell. In our tests on 14 cases in metals, twice the area moved the lowest segregation energy by 0.04 eV on average (6% of the mean size, and at most 0.20 eV), and the change in the work of separation by 0.05 eV on average (5% of the mean size, and at most 0.39 eV). Harder searches on other potentials found a form over 0.05 eV lower, in the bulk or at the boundary, in none of 40 random cases, and on the faces in 1 of 40. This sort passed its lab check, of the sign of a guest's effect on cohesion in metals. Most of those measurements are loose, and the size of the change is unchecked."], "members": [{"member": "Mo", "r²SCAN": 0.11, "PBEsol": 0.03, "RPBE": 0.11}, {"member": "W", "r²SCAN": -0.58, "PBEsol": -0.61, "RPBE": -0.5}], "agreement": {"margin": 0.05, "all methods": {"on_each_member's_sign": {"agree": 1, "disagree": 0, "too_close_to_tell": 1}, "on_each_pair's_order": {"agree": 1, "disagree": 0}}, "PBEsol against r²SCAN": {"on_each_member's_sign": {"agree": 1, "disagree": 0, "too_close_to_tell": 1}, "on_each_pair's_order": {"agree": 1, "disagree": 0}, "mean_difference": -0.055, "mean_absolute_difference_as_percent_of_the_mean_size": 15.9, "mean_absolute_difference_in_changes_between_members_as_percent_of_their_mean_size": 7.2}, "RPBE against r²SCAN": {"on_each_member's_sign": {"agree": 2, "disagree": 0}, "on_each_pair's_order": {"agree": 1, "disagree": 0}, "mean_difference": 0.04, "mean_absolute_difference_as_percent_of_the_mean_size": 11.6, "mean_absolute_difference_in_changes_between_members_as_percent_of_their_mean_size": 11.6}}}]}